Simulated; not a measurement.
{"formula": "TiF4", "space_group": "P2_1/c", "property": "orbital make-up of the electronic states", "method": {"name": "r²SCAN+rVV10, with Löwdin's projections of the states", "program": "our DFT code", "known_error": "In our tests on 61 crystals, our DFT code and VASP agreed within 0.05 eV on a centre and 1 point on a share nine times in ten, but another choice of orbitals often changes a share by 10 to 60% of itself, and typically moves a centre by 0.1 eV, or by 0.3 for an early metal's d and 0.7 for a metal's p."}, "notes": ["Our DFT code projects the states on free atoms' orbitals, made orthogonal by Löwdin's method, and our own script averages over energy, so counts and shares are approximate.", "A shell's centre is the mean energy of the middle 80% of its filled states, over all its element's atoms, and its marks are the means around their 10% and 90% points. Its count includes its share of the bonds, so a formally empty shell has one too.", "What a shell has below the lowest energy that is counted, as in the 2s bands of N, O and F, is left out, so its count can be short.", "Energies are from the valence-band top, and states are counted down to −12 eV. A shell may have gaps between its marks, so its centre is a mean and needn't be a level. Weight in a distant band can pull a mark far out, and the centre too.", "The shares of the highest filled and the lowest empty state are means over any states that are degenerate with them. Those within 0.3 eV can differ, since a flatter band nearby can outweigh that state.", "The rest of the states lies in shells that aren't named, such as most elements' outer s, or in no orbital, as between the atoms. Most metals' empty p shells aren't projected on, so their neighbours' counts and shares take in part of that weight.", "The remaining notes are on the crystal's structure and ground state.", "The gap of a halide in r²SCAN+rVV10 is typically 25 to 35% too narrow, by our tests."], "caution": "The crystal's structure or ground state is in some doubt; see the notes after the results.", "structure": {"cell": {"a": 4.987, "b": 5.425, "c": 9.151, "beta": 97.23}, "sites": [["Ti", "4e", 0.1614, 0.1527, 0.1311], ["F", "4e", 0.0045, 0.6297, 0.7485], ["F", "4e", 0.206, 0.6076, 0.4935], ["F", "4e", 0.2504, 0.1228, 0.5106], ["F", "4e", 0.4709, 0.1029, 0.2383]], "relaxed_in": "r²SCAN+rVV10", "starting_structure": "a guess, made by putting other elements into another crystal's structure, and relaxing or resizing it with learned potentials"}, "values": {"filled_shells": {"Ti 3d": {"electrons_per_atom": 1.7, "centre_eV": -2.42, "lower_mark_eV": -3.6, "upper_mark_eV": -1.0}, "F 2p": {"electrons_per_atom": 5.5, "centre_eV": -1.44, "lower_mark_eV": -3.2, "upper_mark_eV": -0.2}}, "shares_within_0.3_eV_of_the_valence_band_top_percent": {"F 2p": 99, "Ti 3d": 1}, "shares_within_0.3_eV_of_the_conduction_band_bottom_percent": {"Ti 3d": 86, "F 2p": 13, "the rest": 2}, "shares_of_the_highest_filled_state_percent": {"F 2p": 99, "Ti 3d": 1}, "shares_of_the_lowest_empty_state_percent": {"Ti 3d": 86, "F 2p": 12, "the rest": 2}}, "ground_state": {"method": "r²SCAN+rVV10", "program": "our DFT code", "energy_above_hull_meV_per_atom": 10, "magnetic_order": "none"}, "notes_on_the_results": {"notes": ["The remaining notes are on the crystal's structure and ground state.", "The crystal lies 10 meV per atom above another structure of this formula, one from our own calculations in space group P-42_1m."]}, "run_times": {"this_property": ["Our DFT code, r²SCAN+rVV10 single point with density of states (20 atoms, 75 k-points, 660-point k-mesh for the density of states): 21 s on 16 vCPUs (AMD EPYC)."]}}